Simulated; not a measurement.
{"material": "P6/mmm TaB₂(10-12) on I4/mmm Bi₂O₂Se(101)", "family": "metals on semiconductors and insulators", "design": {"substrate": "Bi2O2Se", "film": "TaB2", "fit": 1}, "method": "One abrupt interface between two stoichiometric slabs in vacuum, at 0 K, with the film strained to the substrate. Indices are on the axes of each space group's standard setting. Each crystal was relaxed beforehand in r²SCAN+rVV10 in VASP. The learned potential PET-MAD ranked its faces and endings, and with D3 chose the arrangement, and but for magnetic metals and some other magnets set the film's thinning and inner displacements and each slab's far face, which DFT holds as they are. r²SCAN+rVV10 in our DFT code (PAW, 480 eV, dipole correction) relaxed up to 6 Å on each side of the interface, and the same atoms of each slab alone, for up to three pairs of endings. The values are those of the pair with the highest work of separation less the cost of its two cuts, which is the potential's less what the bare slabs gain in DFT. Band edges are those of the unstrained bulk crystals in HSE06, plus any spin–orbit shift, lined up by the atoms' potentials in each slab's middle, and followed to the interface along any field there. The spin–orbit shifts of Bi₂O₂Se are HSE06's own, on that build. They're how far the whole zone's edges move, against the mean potential, when the coupling is turned on.", "check_against_measurements": {"summary": "The barriers were compared with published measurements on 249 pairs, whatever face was measured and with a pair's two barriers related by its measured gap, and were 0.45 eV off for electrons and 0.53 for holes (root mean square), with the largest misses on wide gaps. Their differences between two substrates under one metal beat predicting none, though for electrons only narrowly without the gaps of over 5 eV, but those between two metals on one substrate didn't: they were 0.44 eV off against 0.38, though 70% of those measured at 0.2 eV or more had the right sign. The works were compared with those of 62 pairs, mostly from liquid drops on ceramics or glass and then raised by 28% (the median by which the solid metals' calculated surface energies exceed their liquids' measured surface tensions), and were 0.76 J/m² too high on average, most of all on nitrides, SiC and diamond, and their differences were worse than predicting none (1.04 against 0.54 J/m²). The dipole is unchecked. Where two metals' barriers were calculated to differ by 0.65 eV or more, the measured difference was typically a third of that, so a ranking of metals is the calculation's, and may not hold in real contacts. The 25 electron barriers that were calculated at 0.6 eV or less, with 1.5 eV or more for holes, were 0.5 eV too low on average. About a fifth of the library was added after this comparison: most of its magnets, ordered alloys and semimetals, every crystal of over 24 atoms, and those with Pr, Nd or a noble gas. Eleven electron barriers with those metals, seven of them Cr's, were then 0.77 eV off, or 0.43 without Cr on BN, which was 2.2 eV too low. Three more were stopped unfinished.", "properties": {"electron barrier": {"bar": "missed, with an error in a change of substrate of 0.63 eV, against a bar of 0.40 and 1.31 for predicting no change", "least_change_taken_as_resolved": "0.65 eV"}, "hole barrier": {"bar": "missed, with an error in a change of substrate of 0.80 eV, against a bar of 0.40 and 1.71 for predicting no change", "least_change_taken_as_resolved": "0.8 eV"}}, "failed": {"a barrier's change between two metals on one substrate": "an error of 0.44 eV, against a bar of 0.40 and 0.38 for predicting no change", "work of separation": "an error in a change of 1.04 J/m², against a bar of 0.45 and 0.54 for predicting no change"}}, "known_limit": "Against measurements of liquid metals on crystals with a gap, this method's works of separation did worse than predicting no change. They are those of ideal, clean faces, and can be many times the measured ones, above all on diamond, SiC and nitrides. Our DFT code often warns that a k-mesh, which is shifted off Γ, lacks the crystal's symmetry. For 107 bulk crystals with that warning, the HSE06 gaps were within 0.1 eV of VASP's. Its effect on the slabs is untested.", "warnings": ["Nothing tests how far the two crystals would react in time, or whether this interface could be grown. Other faces, endings or oxygen contents can give very different values."], "caution": "Some of these results are doubtful; see the notes after them.", "substrate": {"formula": "Bi2O2Se", "space_group": "I4/mmm", "lattice_lengths_A": [3.884, 3.884, 12.224], "face": "(101)", "cells_in_the_ending": 1, "outer_planes_before_relaxing": "Bi, O at 0.4 Å, Se at 1.3 Å, O at 2.2 Å", "on_the_relaxed_bare_face": "each element's outermost atom lies at a depth of 0.0 Å for Bi, 0.2 Å for O and 1.1 Å for Se", "hse06_gap_eV": 0.86, "r2scan_rvv10_gap_without_spin_orbit_coupling_eV": 0.85, "spin_orbit_coupling_included": true, "bare_ionisation_energy_eV": 4.82, "bare_electron_affinity_eV": 3.97}, "film": {"formula": "TaB2", "space_group": "P6/mmm", "lattice_lengths_A": [3.082, 3.082, 3.31], "face": "(10-12)", "cells_in_the_ending": 1, "outer_planes_before_relaxing": "Ta, B at 0.5 Å, B at 0.9 Å, Ta at 1.4 Å", "on_the_relaxed_bare_face": "each element's outermost atom lies at a depth of 0.0 Å for Ta and 0.1 Å for B", "note": "The lattice lengths are the unstrained crystal's, and the bare levels the strained film's.", "bare_work_function_eV": 4.16}, "fit": "5 cells of TaB₂(10-12) on 4 of Bi₂O₂Se(101), with [5-4-1-3] along [13-1], in 99.6 Å² and 240 atoms; the film is strained by +4.7% and −1.6% in the plane and −0.5% along its normal", "values": {"electron_barrier_eV": null, "hole_barrier_eV": null, "work_of_separation_J_per_m2": 2.5, "shortest_distance_across_A": 1.84, "interface_dipole_eV": null}, "standard_errors": {"electron_barrier_eV": null, "hole_barrier_eV": null, "interface_dipole_eV": null}, "definitions": {"electron_barrier_eV": "The substrate's conduction edge less the Fermi level.", "hole_barrier_eV": "The Fermi level less the substrate's valence edge.", "work_of_separation_J_per_m2": "The energy to part the interface into two relaxed slabs, with the film still strained.", "shortest_distance_across_A": "The shortest distance between an atom of the substrate and one of the film.", "interface_dipole_eV": "How far joining raises the film's levels against the substrate's, from where a common vacuum level puts them.", "standard_errors": "Rough allowances for tied endings, a field in a slab, charge in r²SCAN's bands or a semimetal's gap on the k-mesh. They aren't statistical, and leave out the method's own error."}, "search": ["the learned potential PET-MAD, with D3's dispersion, relaxed 32 placings of 2 pairs of endings, and has a work of separation of 2.64 J/m² for this one", "Bi₂O₂Se ends, before relaxing and in one cell of its face, in Bi, O at 0.4 Å, Se at 1.3 Å, O at 2.2 Å", "TaB₂ ends, before relaxing and in one cell of its face, in Ta, B at 0.5 Å, B at 0.9 Å, Ta at 1.4 Å"], "other_endings": null, "bonding": "shortest distance across 1.84 Å (Ta–O, the film's atom first); contacts within 1.17 times their covalent radii and 0.7 Å of both atoms' shortest: Ta–O 6.0 per nm² at 1.84–2.03 Å, B–Bi 3.0 per nm² at 2.39–2.42 Å, Ta–Bi 3.0 per nm² at 3.03–3.34 Å", "structure": {"cell_A": [[-5.827, 6.413, 0.0], [-9.711, -6.413, 0.0], [0.0, 0.0, 46.08]], "symbols": "Bi O Se O Bi Bi O Se O Bi Bi O Se O Bi Bi O Se O Bi Bi O Se O Bi Bi O Se O Bi Bi O Se O Bi Bi O Se O Bi Bi O Se O Bi Bi O Se O Bi Bi O Se O Bi Bi O Se O Bi Bi O Se O Bi Bi O Se O Bi Bi O Se O Bi Bi O Se O Bi Bi O Se O Bi Bi O Se O Bi Bi O Se O Bi Bi O Se O Bi Bi O Se O Bi Bi O Se O Bi Bi O Se O Bi Bi O Se O Bi B B Ta B B Ta B B Ta B B Ta B B Ta B B Ta B B Ta B B Ta B B Ta B B Ta B B Ta B B Ta B B Ta B B Ta B B Ta B B Ta B B Ta B B Ta B B Ta B B Ta B B Ta B B Ta B B Ta B B Ta B B Ta B B Ta B B Ta B B Ta B B Ta B B Ta B B Ta B B Ta B B Ta B B Ta B B Ta B B Ta B B Ta B B Ta B B Ta B B Ta", "substrate_atoms": 120, "positions_from_the_learned_potential_A": [[-11.67, 1.36, 6.56], [-9.71, 2.59, 6.73], [-5.82, -0.58, 7.66], [-11.65, 2.23, 8.54], [-9.71, 3.43, 8.75], [-11.65, 0.46, 10.13], [-9.71, 1.75, 10.42], [-5.83, -1.71, 11.34], [-11.65, 1.2, 12.26], [-9.71, 2.41, 12.65], [-3.88, -0.59, 13.73], [-9.71, 0.62, 14.11], [-5.83, -2.88, 15.04], [-11.65, 0.03, 15.97], [-9.71, 1.23, 16.35], [-3.88, -1.76, 17.43], [-5.83, -0.56, 17.82], [-11.65, 2.35, 18.74], [-3.88, -1.15, 19.67], [-9.71, 0.05, 20.05], [-9.71, 3.48, 21.14], [-5.83, -1.74, 21.52], [-11.62, 1.23, 22.48], [-3.9, -2.35, 23.35], [-5.83, -1.19, 23.8], [-9.68, 2.34, 24.8], [-5.78, -2.92, 25.23], [-11.67, 0.09, 26.09], [-9.45, 2.28, 27.72], [-5.54, -1.46, 27.74], [-7.78, 1.36, 6.56], [-5.83, 2.59, 6.73], [-1.94, -0.58, 7.66], [-7.77, 2.23, 8.54], [-5.83, 3.43, 8.75], [-7.77, 0.46, 10.13], [-5.83, 1.75, 10.42], [-7.77, 4.71, 11.34], [-7.77, 1.2, 12.26], [-5.83, 2.41, 12.65], [-5.83, 5.83, 13.73], [-5.83, 0.62, 14.11], [-7.77, 3.53, 15.04], [-7.77, 0.03, 15.97], [-5.83, 1.23, 16.35], [-5.83, 4.65, 17.43], [-1.94, -0.56, 17.82], [-7.77, 2.35, 18.74], [-5.83, 5.27, 19.67], [-5.83, 0.05, 20.05], [-5.83, 3.48, 21.14], [-7.77, 4.68, 21.52], [-7.77, 1.24, 22.51], [-5.83, 4.09, 23.34], [-1.94, -1.11, 23.78], [-5.85, 2.38, 24.75], [-7.77, 3.53, 25.18], [-7.71, -0.08, 26.04], [-6.36, 2.29, 27.74], [-7.7, 5.1, 27.57], [-3.9, 1.36, 6.56], [-11.66, -3.82, 6.73], [-13.59, -0.58, 7.66], [-3.89, 2.23, 8.54], [-11.66, -2.99, 8.75], [-3.89, 0.46, 10.13], [-1.94, 1.75, 10.42], [-13.6, -1.71, 11.34], [-3.88, 1.2, 12.26], [-11.65, -4.01, 12.65], [-11.65, -0.59, 13.73], [-1.94, 0.62, 14.11], [-3.88, 3.53, 15.04], [-3.88, 0.03, 15.97], [-1.94, 1.23, 16.35], [-11.65, -1.76, 17.43], [-13.6, -0.56, 17.82], [-3.88, 2.35, 18.74], [-11.65, -1.15, 19.67], [-1.94, 0.05, 20.05], [-11.65, -2.94, 21.14], [-13.6, -1.74, 21.52], [-3.92, 1.25, 22.5], [-11.64, -2.28, 23.35], [-13.58, -1.13, 23.79], [-11.7, -4.03, 24.95], [-3.94, 3.53, 25.19], [-3.79, 0.2, 25.99], [-11.43, -3.62, 27.26], [-13.86, -1.55, 27.74], [-9.73, -5.06, 6.56], [-7.77, -3.82, 6.73], [-9.71, -0.58, 7.66], [-9.71, -4.18, 8.54], [-7.77, -2.99, 8.75], [-9.71, -5.95, 10.13], [-7.77, -4.66, 10.42], [-9.71, -1.71, 11.34], [-9.71, -5.21, 12.26], [-7.77, -4.01, 12.65], [-7.77, -0.59, 13.73], [-13.6, 0.62, 14.11], [-9.71, -2.88, 15.04], [-9.71, -6.38, 15.97], [-13.6, 1.23, 16.35], [-7.77, -1.76, 17.43], [-9.71, -0.56, 17.82], [-9.71, -4.06, 18.74], [-7.77, -1.15, 19.67], [-13.6, 0.05, 20.05], [-7.77, -2.94, 21.14], [-9.71, -1.74, 21.52], [-9.71, -5.19, 22.46], [-7.77, -2.33, 23.36], [-9.72, -1.08, 23.69], [-7.76, -3.99, 24.96], [-9.7, -2.77, 25.26], [-9.77, -6.31, 25.84], [-8.06, -3.65, 27.28], [-9.73, -1.55, 27.21], [-7.69, 4.4, 39.52], [-9.29, 3.6, 39.26], [-3.35, -0.52, 38.71], [-3.19, 2.0, 38.48], [-4.79, 1.24, 38.04], [-7.75, 3.62, 37.36], [-1.78, -0.32, 36.94], [-3.39, -1.13, 36.47], [-3.24, 1.29, 36.04], [-9.31, 3.7, 35.55], [-10.92, 2.92, 35.09], [-1.84, -1.06, 34.64], [-1.7, 1.38, 34.17], [-3.3, 0.61, 33.7], [-9.36, 3.05, 33.22], [-3.4, -0.94, 32.76], [-5.0, -1.73, 32.31], [-1.75, 0.7, 31.83], [-7.83, 3.12, 31.33], [-3.23, 2.35, 30.91], [-3.47, -1.64, 30.49], [-3.32, 0.8, 29.89], [-4.9, 0.04, 29.58], [-4.98, 2.33, 29.1], [-4.58, 4.4, 39.52], [-6.18, 3.6, 39.26], [-6.07, 5.9, 38.71], [-9.8, -4.41, 38.48], [-1.69, 1.24, 38.04], [-4.65, 3.62, 37.36], [-14.21, -0.32, 36.94], [-6.11, 5.28, 36.47], [-9.85, -5.12, 36.04], [-6.21, 3.7, 35.55], [-7.81, 2.92, 35.09], [-14.28, -1.06, 34.64], [-8.3, -5.04, 34.18], [-9.91, -5.81, 33.7], [-6.26, 3.05, 33.21], [-6.12, 5.47, 32.76], [-7.73, 4.69, 32.29], [-14.17, 0.7, 31.85], [-4.71, 3.13, 31.36], [-9.82, -4.07, 30.9], [-6.15, 4.79, 30.48], [-9.88, -5.6, 29.88], [-1.76, 0.1, 29.52], [-11.46, -3.99, 29.06], [-11.18, -2.01, 39.52], [-12.78, -2.81, 39.26], [-12.67, -0.52, 38.71], [-6.69, -4.41, 38.48], [-8.29, -5.18, 38.04], [-11.25, -2.8, 37.36], [-11.1, -0.32, 36.94], [-12.72, -1.13, 36.47], [-12.57, 1.29, 36.04], [-12.81, -2.71, 35.55], [-4.71, 2.92, 35.09], [-11.17, -1.06, 34.64], [-11.02, 1.38, 34.19], [-12.63, 0.61, 33.72], [-3.15, 3.04, 33.22], [-12.72, -0.94, 32.78], [-4.62, 4.69, 32.3], [-11.07, 0.72, 31.89], [-11.32, -3.3, 31.37], [-6.7, -4.07, 30.91], [-12.74, -1.62, 30.52], [-12.58, 0.78, 29.9], [-14.17, 0.08, 29.54], [-8.22, -4.01, 29.08], [-8.07, -2.01, 39.52], [-9.68, -2.81, 39.26], [-9.57, -0.52, 38.71], [-9.41, 2.0, 38.48], [-11.01, 1.24, 38.04], [-8.14, -2.8, 37.36], [-8.0, -0.32, 36.94], [-9.61, -1.13, 36.47], [-9.46, 1.29, 36.04], [-9.7, -2.71, 35.55], [-11.31, -3.49, 35.09], [-8.06, -1.06, 34.64], [-7.91, 1.38, 34.19], [-9.52, 0.61, 33.73], [-9.76, -3.38, 33.23], [-9.62, -0.95, 32.78], [-11.22, -1.74, 32.32], [-7.97, 0.71, 31.91], [-8.21, -3.3, 31.38], [-9.43, 2.34, 30.92], [-9.66, -1.66, 30.5], [-9.51, 0.67, 30.0], [-11.07, 0.01, 29.64], [-10.85, 2.29, 29.1], [-4.97, -2.01, 39.52], [-6.57, -2.81, 39.26], [-6.46, -0.52, 38.71], [-6.3, 2.0, 38.48], [-7.9, 1.24, 38.04], [-5.03, -2.8, 37.36], [-4.89, -0.32, 36.94], [-6.5, -1.13, 36.47], [-6.35, 1.29, 36.04], [-6.59, -2.71, 35.55], [-8.2, -3.49, 35.09], [-4.95, -1.06, 34.64], [-4.8, 1.38, 34.18], [-6.4, 0.61, 33.72], [-6.64, -3.37, 33.23], [-6.5, -0.95, 32.79], [-8.12, -1.74, 32.33], [-4.86, 0.71, 31.86], [-5.11, -3.3, 31.36], [-6.34, 2.34, 30.92], [-6.59, -1.67, 30.53], [-6.44, 0.7, 30.04], [-7.98, -0.0, 29.65], [-7.92, 2.24, 29.03]], "relaxed_positions_A": [[-11.67, 1.36, 6.56], [-9.71, 2.59, 6.73], [-5.82, -0.58, 7.66], [-11.65, 2.23, 8.54], [-9.71, 3.43, 8.75], [-11.65, 0.46, 10.13], [-9.71, 1.75, 10.42], [-5.83, -1.71, 11.34], [-11.65, 1.2, 12.26], [-9.71, 2.41, 12.65], [-3.88, -0.59, 13.73], [-9.71, 0.62, 14.11], [-5.83, -2.88, 15.04], [-11.65, 0.03, 15.97], [-9.71, 1.23, 16.35], [-3.88, -1.76, 17.43], [-5.83, -0.56, 17.82], [-11.65, 2.35, 18.74], [-3.88, -1.15, 19.67], [-9.71, 0.05, 20.05], [-9.71, 3.48, 21.14], [-5.83, -1.74, 21.52], [-11.6, 1.23, 22.5], [-3.89, -2.36, 23.36], [-5.83, -1.17, 23.79], [-9.67, 2.39, 24.83], [-5.77, -2.89, 25.25], [-11.72, 0.05, 26.16], [-9.47, 2.22, 27.7], [-5.45, -1.46, 27.75], [-7.78, 1.36, 6.56], [-5.83, 2.59, 6.73], [-1.94, -0.58, 7.66], [-7.77, 2.23, 8.54], [-5.83, 3.43, 8.75], [-7.77, 0.46, 10.13], [-5.83, 1.75, 10.42], [-7.77, 4.71, 11.34], [-7.77, 1.2, 12.26], [-5.83, 2.41, 12.65], [-5.83, 5.83, 13.73], [-5.83, 0.62, 14.11], [-7.77, 3.53, 15.04], [-7.77, 0.03, 15.97], [-5.83, 1.23, 16.35], [-5.83, 4.65, 17.43], [-1.94, -0.56, 17.82], [-7.77, 2.35, 18.74], [-5.83, 5.27, 19.67], [-5.83, 0.05, 20.05], [-5.83, 3.48, 21.14], [-7.77, 4.68, 21.52], [-7.76, 1.24, 22.53], [-5.83, 4.1, 23.34], [-1.93, -1.09, 23.78], [-5.84, 2.41, 24.78], [-7.78, 3.56, 25.21], [-7.64, -0.13, 26.11], [-6.38, 2.29, 27.72], [-7.72, 5.05, 27.65], [-3.9, 1.36, 6.56], [-11.66, -3.82, 6.73], [-13.59, -0.58, 7.66], [-3.89, 2.23, 8.54], [-11.66, -2.99, 8.75], [-3.89, 0.46, 10.13], [-1.94, 1.75, 10.42], [-13.6, -1.71, 11.34], [-3.88, 1.2, 12.26], [-11.65, -4.01, 12.65], [-11.65, -0.59, 13.73], [-1.94, 0.62, 14.11], [-3.88, 3.53, 15.04], [-3.88, 0.03, 15.97], [-1.94, 1.23, 16.35], [-11.65, -1.76, 17.43], [-13.6, -0.56, 17.82], [-3.88, 2.35, 18.74], [-11.65, -1.15, 19.67], [-1.94, 0.05, 20.05], [-11.65, -2.94, 21.14], [-13.6, -1.74, 21.52], [-3.92, 1.28, 22.5], [-11.63, -2.26, 23.34], [-13.59, -1.11, 23.77], [-11.71, -4.0, 24.98], [-3.94, 3.57, 25.21], [-3.76, 0.26, 26.01], [-11.4, -3.55, 27.27], [-13.91, -1.56, 27.75], [-9.73, -5.06, 6.56], [-7.77, -3.82, 6.73], [-9.71, -0.58, 7.66], [-9.71, -4.18, 8.54], [-7.77, -2.99, 8.75], [-9.71, -5.95, 10.13], [-7.77, -4.66, 10.42], [-9.71, -1.71, 11.34], [-9.71, -5.21, 12.26], [-7.77, -4.01, 12.65], [-7.77, -0.59, 13.73], [-13.6, 0.62, 14.11], [-9.71, -2.88, 15.04], [-9.71, -6.38, 15.97], [-13.6, 1.23, 16.35], [-7.77, -1.76, 17.43], [-9.71, -0.56, 17.82], [-9.71, -4.06, 18.74], [-7.77, -1.15, 19.67], [-13.6, 0.05, 20.05], [-7.77, -2.94, 21.14], [-9.71, -1.74, 21.52], [-9.7, -5.18, 22.43], [-7.76, -2.31, 23.35], [-9.73, -1.07, 23.66], [-7.75, -3.96, 24.98], [-9.68, -2.73, 25.27], [-9.76, -6.3, 25.86], [-8.02, -3.61, 27.3], [-9.72, -1.55, 27.19], [-7.72, 4.39, 39.52], [-9.32, 3.59, 39.27], [-3.39, -0.53, 38.71], [-3.23, 1.99, 38.48], [-4.83, 1.22, 38.04], [-7.79, 3.6, 37.36], [-1.82, -0.33, 36.94], [-3.43, -1.15, 36.47], [-3.28, 1.28, 36.04], [-9.35, 3.69, 35.55], [-10.96, 2.91, 35.09], [-1.88, -1.07, 34.64], [-1.72, 1.36, 34.18], [-3.32, 0.6, 33.71], [-9.37, 3.04, 33.22], [-3.41, -0.98, 32.76], [-5.01, -1.75, 32.3], [-1.77, 0.7, 31.87], [-7.84, 3.09, 31.32], [-3.23, 2.33, 30.92], [-3.47, -1.67, 30.5], [-3.31, 0.77, 29.88], [-4.89, 0.01, 29.59], [-4.99, 2.26, 29.08], [-4.61, 4.39, 39.52], [-6.22, 3.59, 39.27], [-6.11, 5.88, 38.71], [-9.83, -4.43, 38.48], [-1.72, 1.22, 38.04], [-4.68, 3.6, 37.36], [-14.25, -0.33, 36.94], [-6.15, 5.27, 36.47], [-9.88, -5.13, 36.04], [-6.24, 3.69, 35.55], [-7.85, 2.91, 35.09], [-14.31, -1.07, 34.64], [-8.32, -5.06, 34.18], [-9.93, -5.82, 33.71], [-6.28, 3.04, 33.23], [-6.13, 5.44, 32.76], [-7.73, 4.67, 32.28], [-14.18, 0.7, 31.88], [-4.72, 3.1, 31.35], [-9.82, -4.09, 30.91], [-6.15, 4.77, 30.5], [-9.89, -5.63, 29.88], [-1.76, 0.08, 29.54], [-11.45, -4.04, 29.06], [-11.22, -2.03, 39.52], [-12.82, -2.82, 39.27], [-12.71, -0.53, 38.71], [-6.72, -4.43, 38.48], [-8.32, -5.19, 38.04], [-11.28, -2.81, 37.36], [-11.14, -0.33, 36.94], [-12.75, -1.15, 36.47], [-12.6, 1.28, 36.04], [-12.84, -2.72, 35.55], [-4.74, 2.91, 35.09], [-11.2, -1.07, 34.64], [-11.04, 1.36, 34.19], [-12.65, 0.59, 33.73], [-3.17, 3.03, 33.24], [-12.74, -0.97, 32.78], [-4.63, 4.67, 32.3], [-11.08, 0.68, 31.92], [-11.32, -3.32, 31.37], [-6.71, -4.11, 30.92], [-12.74, -1.65, 30.55], [-12.59, 0.73, 29.89], [-14.18, 0.04, 29.55], [-8.22, -4.07, 29.07], [-8.11, -2.03, 39.52], [-9.71, -2.82, 39.27], [-9.6, -0.53, 38.71], [-9.44, 1.99, 38.48], [-11.04, 1.22, 38.04], [-8.18, -2.81, 37.36], [-8.03, -0.33, 36.94], [-9.64, -1.15, 36.47], [-9.5, 1.28, 36.04], [-9.74, -2.72, 35.55], [-11.34, -3.51, 35.09], [-8.1, -1.07, 34.64], [-7.93, 1.36, 34.19], [-9.54, 0.59, 33.74], [-9.77, -3.39, 33.25], [-9.63, -0.99, 32.78], [-11.23, -1.76, 32.32], [-7.98, 0.68, 31.93], [-8.22, -3.33, 31.38], [-9.43, 2.31, 30.9], [-9.67, -1.69, 30.53], [-9.51, 0.61, 29.97], [-11.09, -0.04, 29.66], [-10.86, 2.22, 29.09], [-5.0, -2.03, 39.52], [-6.6, -2.82, 39.27], [-6.49, -0.53, 38.71], [-6.34, 1.99, 38.48], [-7.94, 1.22, 38.04], [-5.07, -2.81, 37.36], [-4.92, -0.33, 36.94], [-6.54, -1.15, 36.47], [-6.39, 1.28, 36.04], [-6.63, -2.72, 35.55], [-8.24, -3.51, 35.09], [-4.99, -1.07, 34.64], [-4.82, 1.36, 34.18], [-6.42, 0.59, 33.73], [-6.66, -3.39, 33.25], [-6.52, -0.98, 32.79], [-8.12, -1.76, 32.33], [-4.87, 0.7, 31.89], [-5.11, -3.34, 31.35], [-6.34, 2.32, 30.9], [-6.6, -1.71, 30.56], [-6.45, 0.65, 30.01], [-7.99, -0.06, 29.66], [-7.93, 2.17, 29.01]], "largest_force_eV_per_A": 0.023}, "notes_on_the_results": {"warnings": ["The Fermi level has reached r²SCAN's own conduction band, whose carriers hold it back, so the barriers are less sure. The edges are read just behind the relaxed atoms.", "The crystals have begun to react or mix, and the values include that. These atoms have lost at least half of their shortest bonds to their own crystal, and are bonded to the other: 2 O of Bi₂O₂Se (from Bi to Ta) and 3 Bi of Bi₂O₂Se (from O to B).", "The comparison with measurements had no search of the whole zone, and took every spin–orbit shift from r²SCAN, so it doesn't test how the edges of Bi₂O₂Se are found here."], "why_null": "Values of electron_barrier_eV, hole_barrier_eV, interface_dipole_eV and other_endings that aren't known to be sound are left out."}, "run_times": ["structure search with the learned potential PET-MAD and D3 (240 atoms): 726 s on 16 vCPUs (AMD EPYC).", "r²SCAN+rVV10 potentials and edges of a bulk crystal in our DFT code (5 atoms): 5 s on 16 vCPUs (AMD EPYC).", "HSE06 band edges of a bulk crystal in our DFT code (5 atoms): 6 s on 16 vCPUs (AMD EPYC).", "r²SCAN+rVV10 relaxation of a slab in our DFT code, 5 runs (120 to 240 atoms): 126 to 1,218 s each on 16 vCPUs (Intel Xeon).", "r²SCAN+rVV10 single point of a slab in our DFT code, 2 runs (240 atoms): 296 to 474 s each on 60 vCPUs (AMD EPYC, Intel Xeon).", "r²SCAN+rVV10 single point of a slab in our DFT code, 3 runs (120 atoms): 67 to 787 s each on 16 vCPUs (Intel Xeon).", "HSE06 band edges of Bi₂O₂Se, at listed points and over the zone, in our DFT code (5 atoms): 14 s on 16 vCPUs (AMD EPYC).", "HSE06 band edges of Bi₂O₂Se over the zone, without and with spin–orbit coupling, each started from r²SCAN, in our DFT code (5 atoms): 34 s on 16 vCPUs (Intel Xeon)."]}